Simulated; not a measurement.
{"material": "amorphous Si₉₂Ta₈ oxide", "family": "silicate, aluminate and oxynitride glasses", "design": {"Al": 0, "Mg": 0, "Sr": 0, "La": 0, "Y": 0, "Sc": 0, "Ta": 8, "Ti": 0, "nitrogen": 0}, "nominal_atomic_percent": {"Si": 30.26, "Ta": 2.63, "O": 67.11}, "method": "One small cell of this glass, which a learned potential quenched from the melt. r²SCAN in the DFT code relaxed the atoms without spin, in a cell whose volume the potential had set, and HSE06 was run on the result. A gap lies between a cell's highest filled and lowest empty levels at Γ, so tail and defect states count. The formation energy is from the elements' crystals and O₂ and N₂ molecules, with no correction. The quench is many orders of magnitude faster than any real melt's, and the glass has no hydrogen or pores, so a deposited film may be denser or lighter. This composition may crystallise or unmix when it is really melted.", "check_against_measurements": "None of these values has been checked against measurements.", "atoms_in_the_cell": {"O": 53, "Si": 24, "Ta": 2}, "shows_crystalline_order": false, "formation_energy_ev_per_atom": -2.912, "r2scan_gap_ev": 5.284, "hse06_gap_ev": 6.451, "relaxation": {"converged": true, "steps": 6, "energy_change_ev": -0.123, "largest_force_left_ev_per_angstrom": 0.045}, "structure_from_the_learned_potential": {"cubic_cell_side_angstrom": 10.674, "positions_angstrom": {"O": [[7.842, 5.432, 6.204], [4.29, 1.346, 10.555], [3.591, 8.415, 6.806], [0.253, 9.074, 0.249], [10.51, 8.348, 8.585], [10.228, 8.8, 2.662], [7.854, 8.095, 6.827], [5.233, 4.927, 0.114], [6.237, 1.331, 1.648], [1.301, 7.035, 1.535], [2.706, 4.98, 0.758], [1.544, 1.13, 0.887], [8.24, 4.386, 4.024], [8.487, 9.398, 4.716], [5.483, 8.203, 2.361], [0.803, 3.335, 6.737], [4.532, 5.731, 2.555], [8.169, 2.682, 6.097], [9.37, 6.954, 4.227], [1.376, 0.578, 3.61], [2.097, 9.433, 1.992], [3.728, 2.907, 6.641], [6.601, 0.44, 9.82], [6.075, 2.21, 7.605], [0.478, 9.103, 5.01], [0.467, 0.252, 9.21], [7.671, 0.154, 6.826], [4.366, 3.223, 1.823], [4.44, 7.391, 4.582], [5.122, 4.719, 8.045], [1.65, 0.521, 6.252], [6.789, 6.514, 3.803], [1.099, 6.177, 9.639], [3.185, 9.733, 4.722], [8.617, 1.362, 0.495], [4.477, 10.152, 8.476], [3.703, 0.823, 2.389], [0.052, 4.837, 0.998], [2.274, 9.002, 9.138], [2.224, 2.059, 9.024], [7.357, 9.64, 1.14], [8.463, 3.987, 10.578], [8.497, 2.071, 8.617], [4.33, 7.401, 8.99], [10.606, 2.626, 10.098], [6.391, 7.344, 0.036], [5.928, 3.877, 5.582], [7.259, 6.271, 8.529], [4.869, 9.499, 0.25], [8.462, 5.838, 1.906], [9.727, 6.211, 7.674], [5.839, 9.383, 5.577], [9.309, 6.518, 10.243]], "Si": [[5.211, 3.471, 7.003], [7.559, 4.045, 5.459], [6.072, 8.624, 0.936], [8.274, 5.944, 3.502], [0.79, 8.556, 1.655], [7.262, 0.52, 0.658], [9.198, 5.271, 0.604], [1.65, 10.272, 4.903], [1.318, 5.744, 0.549], [1.081, 1.517, 10.049], [9.799, 8.555, 4.206], [10.368, 6.787, 9.036], [9.005, 2.524, 10.078], [4.666, 1.701, 1.447], [0.732, 9.365, 9.428], [7.439, 9.437, 5.985], [3.645, 8.739, 8.364], [7.612, 1.719, 7.302], [4.198, 4.736, 1.344], [5.316, 6.922, 3.316], [5.022, 0.062, 9.874], [4.312, 8.777, 5.402], [2.171, 0.368, 2.196], [8.193, 6.562, 7.256]], "Ta": [[2.046, 2.19, 7.123], [5.622, 6.102, 9.376]]}}, "structure_relaxed_by_dft": {"cubic_cell_side_angstrom": 10.674, "positions_angstrom": {"O": [[7.744, 5.479, 6.255], [4.307, 1.387, 10.528], [3.639, 8.417, 6.798], [0.271, 8.979, 0.238], [10.459, 8.32, 8.561], [10.24, 8.783, 2.652], [7.906, 8.132, 6.789], [5.25, 4.87, 0.056], [6.223, 1.317, 1.628], [1.323, 6.993, 1.574], [2.742, 4.984, 0.717], [1.522, 1.077, 0.878], [8.279, 4.422, 4.078], [8.517, 9.45, 4.69], [5.441, 8.283, 2.433], [0.787, 3.215, 6.804], [4.588, 5.753, 2.496], [8.183, 2.731, 6.134], [9.38, 6.983, 4.265], [1.401, 0.558, 3.602], [2.116, 9.404, 1.979], [3.696, 3.027, 6.638], [6.599, 0.416, 9.822], [6.046, 2.254, 7.566], [0.501, 9.098, 5.004], [0.371, 0.216, 9.234], [7.648, 0.19, 6.808], [4.366, 3.231, 1.84], [4.465, 7.331, 4.608], [5.181, 4.786, 7.991], [1.72, 0.491, 6.231], [6.823, 6.553, 3.763], [1.1, 6.209, 9.649], [3.207, 9.674, 4.676], [8.611, 1.333, 0.506], [4.457, 10.176, 8.48], [3.7, 0.813, 2.351], [0.098, 4.801, 0.981], [2.231, 9.03, 9.06], [2.192, 1.973, 9.031], [7.337, 9.624, 1.152], [8.469, 3.963, 10.631], [8.438, 2.089, 8.641], [4.283, 7.422, 9.016], [10.587, 2.602, 10.095], [6.267, 7.32, 0.127], [5.934, 3.881, 5.532], [7.237, 6.432, 8.57], [4.853, 9.539, 0.266], [8.54, 5.821, 1.949], [9.691, 6.167, 7.705], [5.866, 9.365, 5.547], [9.324, 6.486, 10.279]], "Si": [[5.2, 3.527, 6.955], [7.558, 4.077, 5.486], [6.021, 8.647, 0.981], [8.307, 5.965, 3.535], [0.81, 8.513, 1.66], [7.254, 0.496, 0.657], [9.241, 5.234, 0.636], [1.684, 10.25, 4.89], [1.341, 5.74, 0.546], [1.04, 1.468, 10.05], [9.819, 8.578, 4.203], [10.349, 6.769, 9.05], [8.984, 2.504, 10.099], [4.661, 1.712, 1.425], [0.689, 9.331, 9.413], [7.462, 9.471, 5.957], [3.637, 8.761, 8.351], [7.582, 1.753, 7.303], [4.232, 4.735, 1.304], [5.33, 6.935, 3.307], [5.017, 0.083, 9.872], [4.344, 8.745, 5.381], [2.174, 0.336, 2.183], [8.184, 6.605, 7.274]], "Ta": [[2.091, 2.148, 7.135], [5.595, 6.136, 9.369]]}}, "run_times": ["a learned potential's quench at 7 K/ps in LAMMPS, 4 melts to a run, 4 runs (398 to 402 atoms): 3,990 to 4,940 s each on 4 vCPUs (AMD EPYC).", "a learned potential's quench of 6 small cells in LAMMPS (79 atoms): 240 s on 4 vCPUs (AMD EPYC).", "r²SCAN relaxation, 6 runs (79 atoms): 26 to 91 s each on 16 vCPUs (AMD EPYC, Intel Xeon).", "r²SCAN single point, 6 runs (79 atoms): 6 to 10 s each on 16 vCPUs (AMD EPYC).", "HSE06 single point, 6 runs (79 atoms): 16 to 27 s each on 16 vCPUs (AMD EPYC, Intel Xeon)."]}